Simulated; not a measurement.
{"material": "Fm-3m ZrO₂(110) on Pnma SrCO₃(101)", "family": "junctions of semiconductors and insulators", "design": {"substrate": "SrCO3", "film": "ZrO2 Fm-3m", "fit": 1}, "method": "One abrupt interface between two stoichiometric slabs in vacuum, at 0 K, with the film strained to the substrate. Indices are on the axes of each space group's standard setting. Each crystal was relaxed beforehand in r²SCAN+rVV10 in VASP. The learned potential PET-MAD ranked its faces and endings, and with D3 chose the arrangement, and but for magnetic metals and some other magnets set the film's thinning and inner displacements and each slab's far face, which DFT holds as they are. r²SCAN+rVV10 in our DFT code (PAW, 480 eV, dipole correction) relaxed up to 6 Å on each side of the interface, and the same atoms of each slab alone, for up to three pairs of endings. The values are those of the pair with the highest work of separation less the cost of its two cuts, which is the potential's less what the bare slabs gain in DFT. Band edges are those of the unstrained bulk crystals in HSE06, plus any spin–orbit shift from r²SCAN in VASP, lined up by the atoms' potentials in each slab's middle, and followed to the interface along any field there.", "check_against_measurements": {"summary": "The valence offsets were compared with published measurements on 103 pairs, whatever face was measured, and the conduction offsets on 40, many of them derived from measured gaps. They were 0.91 and 0.93 eV off (root mean square). Half of the valence offsets were within 0.38 eV, but 19 missed by over 1 eV, and the worst by 3.9 eV. Sorted afterwards, those with a face that is said to be made neutral by a partly filled plane, or with a warning of a field, did no better than predicting no change, and those with a gap of over 6 eV were about 1.2 eV off. The work and the dipole are unchecked. About a fifth of the library was added after this comparison: most of its magnets, ordered alloys and semimetals, every crystal of over 24 atoms, and those with Pr, Nd or a noble gas.", "properties": {"valence offset": {"bar": "missed, with a mean error in a change of 0.92 eV, against a bar of 0.35 and 1.76 for predicting no change", "least_change_taken_as_resolved": "0.95 eV"}, "conduction offset": {"bar": "missed, with a mean error in a change of 0.70 eV, against a bar of 0.35 and 1.42 for predicting no change", "least_change_taken_as_resolved": "0.95 eV"}}}, "known_limit": "Our DFT code often warns that a k-mesh, which is shifted off Γ, lacks the crystal's symmetry. For 107 bulk crystals with that warning, the HSE06 gaps were within 0.1 eV of VASP's. Its effect on the slabs is untested.", "warnings": ["Nothing tests how far the two crystals would react in time, or whether this interface could be grown. Other faces, endings or oxygen contents can give very different values."], "caution": "Some of these results are doubtful; see the notes after them.", "substrate": {"formula": "SrCO3", "space_group": "Pnma", "lattice_lengths_A": [5.914, 5.107, 8.407], "face": "(101)", "cells_in_the_ending": 1, "outer_planes_before_relaxing": "O₂, SrC at 0.3 Å, SrO₃ at 1.0 Å, C at 1.2 Å", "on_the_relaxed_bare_face": "each element's outermost atom lies at a depth of 0.0 Å for O, 0.3 Å for C and 0.5 Å for Sr", "hse06_gap_eV": 6.4, "r2scan_rvv10_gap_without_spin_orbit_coupling_eV": 5.05, "spin_orbit_coupling_included": true, "bare_ionisation_energy_eV": 6.77, "bare_electron_affinity_eV": 0.37}, "film": {"formula": "ZrO2", "space_group": "Fm-3m", "lattice_lengths_A": [5.081, 5.081, 5.081], "face": "(110)", "cells_in_the_ending": 1, "outer_planes_before_relaxing": "ZrO₂, ZrO₂ at 1.8 Å", "on_the_relaxed_bare_face": "each element's outermost atom lies at a depth of 0.0 Å for O and 0.4 Å for Zr", "note": "The lattice lengths are the unstrained crystal's, and the bare levels the strained film's.", "hse06_gap_eV": 5.0, "r2scan_rvv10_gap_without_spin_orbit_coupling_eV": 3.89, "spin_orbit_coupling_included": true, "bare_ionisation_energy_eV": 7.03, "bare_electron_affinity_eV": 2.04}, "fit": "3 cells of ZrO₂(110) on 1 of SrCO₃(101), with [001] along [010], in 52.5 Å² and 179 atoms; the film is strained by +0.5% and −4.6% in the plane and +2.9% along its normal", "values": {"valence_offset_eV": 0.9, "conduction_offset_eV": -0.51, "work_of_separation_J_per_m2": 1.02, "shortest_distance_across_A": 2.26, "interface_dipole_eV": 1.16, "alignment": "straddling (type I), with the lower conduction edge in ZrO₂ and the higher valence edge in ZrO₂"}, "standard_errors": {}, "definitions": {"valence_offset_eV": "The film's valence edge less the substrate's.", "conduction_offset_eV": "The film's conduction edge less the substrate's.", "work_of_separation_J_per_m2": "The energy to part the interface into two relaxed slabs, with the film still strained.", "shortest_distance_across_A": "The shortest distance between an atom of the substrate and one of the film.", "interface_dipole_eV": "How far joining raises the film's levels against the substrate's, from where a common vacuum level puts them."}, "search": ["the learned potential PET-MAD, with D3's dispersion, relaxed 32 placings, and has a work of separation of 1.06 J/m² for this one", "SrCO₃ ends, before relaxing and in one cell of its face, in O₂, SrC at 0.3 Å, SrO₃ at 1.0 Å, C at 1.2 Å", "ZrO₂ ends, before relaxing and in one cell of its face, in ZrO₂, ZrO₂ at 1.8 Å"], "other_endings": [], "bonding": "shortest distance across 2.26 Å (Zr–O, the film's atom first); contacts within 1.17 times their covalent radii and 0.7 Å of both atoms' shortest: Zr–O 5.7 per nm² at 2.26–2.39 Å, O–Sr 5.7 per nm² at 2.43–2.76 Å, Zr–C 1.9 per nm² at 2.89 Å", "structure": {"cell_A": [[5.107, 0.0, 0.0], [0.0, 10.279, 0.0], [0.0, 0.0, 53.76]], "symbols": "O O Sr C O O O Sr C O O C Sr O O O C Sr O O O O Sr C O O O Sr C O O C Sr O O O C Sr O O O O Sr C O O O Sr C O O C Sr O O O C Sr O O O O Sr C O O O Sr C O O C Sr O O O C Sr O O Zr O O Zr O O Zr O O Zr O O Zr O O Zr O O Zr O O Zr O O Zr O O Zr O O Zr O O Zr O O Zr O O Zr O O Zr O O Zr O O Zr O O Zr O O Zr O O Zr O O Zr O O Zr O O Zr O O Zr O O Zr O O Zr O O Zr O O Zr O O Zr O O Zr O O Zr O O Zr O O Zr O O", "substrate_atoms": 80, "positions_from_the_learned_potential_A": [[4.95, 10.05, 7.34], [2.7, 10.06, 7.33], [1.27, 1.91, 7.82], [3.82, 0.29, 7.65], [0.16, 4.2, 8.16], [2.38, 4.18, 8.19], [3.83, 1.42, 8.32], [1.27, 8.33, 8.47], [1.28, 4.77, 8.44], [3.83, 7.77, 9.17], [1.28, 5.93, 9.04], [3.83, 8.76, 9.98], [3.83, 5.32, 9.96], [1.28, 1.89, 10.25], [4.94, 9.29, 10.36], [2.72, 9.29, 10.36], [1.28, 3.01, 10.88], [3.83, 1.37, 10.92], [0.16, 3.55, 11.22], [2.39, 3.55, 11.23], [4.94, 6.63, 12.12], [2.72, 6.63, 12.11], [1.28, 8.81, 12.44], [3.83, 7.15, 12.5], [0.16, 0.88, 12.98], [2.4, 0.88, 12.98], [3.83, 8.24, 13.19], [1.28, 4.82, 13.25], [1.28, 1.41, 13.35], [3.83, 4.31, 14.04], [1.28, 2.43, 14.15], [3.83, 5.33, 14.83], [3.83, 1.92, 14.93], [1.28, 8.77, 15.0], [4.95, 5.86, 15.2], [2.71, 5.86, 15.2], [1.28, 9.86, 15.69], [3.83, 8.21, 15.74], [0.16, 0.12, 16.06], [2.4, 0.12, 16.06], [4.95, 3.22, 16.96], [2.71, 3.22, 16.96], [1.28, 5.4, 17.28], [3.83, 3.75, 17.33], [0.16, 7.75, 17.82], [2.4, 7.75, 17.82], [3.83, 4.84, 18.02], [1.28, 1.41, 18.09], [1.28, 8.28, 18.19], [3.83, 0.91, 18.87], [1.28, 9.3, 18.98], [3.83, 1.93, 19.67], [3.83, 8.79, 19.77], [1.28, 5.37, 19.83], [4.95, 2.46, 20.04], [2.71, 2.46, 20.04], [1.27, 6.43, 20.56], [3.82, 4.79, 20.59], [0.15, 6.96, 20.94], [2.38, 6.95, 20.98], [4.98, 9.96, 21.82], [2.76, 9.96, 21.93], [1.31, 1.96, 22.03], [3.88, 0.24, 22.2], [0.21, 4.27, 22.54], [2.42, 4.31, 22.78], [3.93, 1.37, 22.79], [1.21, 8.22, 23.0], [1.26, 4.82, 23.02], [2.82, 7.16, 25.61], [1.15, 5.85, 23.78], [3.26, 8.34, 25.28], [3.99, 5.05, 24.88], [1.57, 1.41, 24.45], [4.27, 8.47, 24.51], [2.59, 9.4, 25.62], [1.49, 2.54, 25.03], [4.24, 1.0, 25.32], [0.38, 3.15, 25.14], [2.56, 3.05, 25.57], [1.86, 10.0, 46.04], [3.17, 1.44, 46.33], [0.7, 1.44, 46.43], [4.46, 1.44, 44.73], [0.52, 10.0, 44.5], [3.08, 10.0, 44.4], [2.5, 10.0, 42.35], [3.97, 1.44, 42.57], [1.4, 1.44, 42.43], [5.04, 1.44, 40.64], [1.23, 10.0, 40.64], [3.73, 10.0, 40.64], [2.48, 10.0, 38.79], [3.78, 1.44, 38.79], [1.18, 1.44, 38.79], [5.04, 1.44, 36.94], [1.23, 10.0, 36.94], [3.73, 10.0, 36.94], [2.48, 10.0, 35.09], [3.78, 1.44, 35.09], [1.18, 1.44, 35.09], [5.04, 1.44, 33.24], [1.23, 10.0, 33.24], [3.73, 10.0, 33.24], [2.51, 10.02, 31.5], [4.03, 1.47, 31.35], [1.44, 1.45, 31.45], [4.69, 1.43, 29.24], [0.76, 10.03, 29.48], [3.3, 10.06, 29.57], [2.12, 9.94, 27.87], [3.44, 1.39, 27.59], [0.93, 1.39, 27.45], [1.86, 3.15, 46.04], [3.17, 4.87, 46.33], [0.7, 4.86, 46.43], [4.46, 4.86, 44.73], [0.52, 3.15, 44.5], [3.08, 3.15, 44.4], [2.5, 3.15, 42.35], [3.97, 4.87, 42.57], [1.4, 4.87, 42.43], [5.04, 4.87, 40.64], [1.23, 3.15, 40.64], [3.73, 3.15, 40.64], [2.48, 3.15, 38.79], [3.78, 4.87, 38.79], [1.18, 4.86, 38.79], [5.04, 4.87, 36.94], [1.23, 3.15, 36.94], [3.73, 3.15, 36.94], [2.48, 3.15, 35.09], [3.78, 4.87, 35.09], [1.18, 4.86, 35.09], [5.04, 4.87, 33.24], [1.23, 3.15, 33.24], [3.73, 3.15, 33.24], [2.55, 3.16, 31.49], [4.02, 4.85, 31.35], [1.43, 4.85, 31.45], [4.7, 4.87, 29.19], [0.74, 3.15, 29.37], [3.29, 3.18, 29.46], [2.1, 3.18, 27.78], [3.49, 4.89, 27.49], [0.97, 4.92, 27.51], [1.86, 6.58, 46.04], [3.17, 8.29, 46.33], [0.7, 8.29, 46.43], [4.46, 8.29, 44.73], [0.52, 6.58, 44.5], [3.08, 6.58, 44.4], [2.5, 6.58, 42.35], [3.97, 8.29, 42.57], [1.4, 8.29, 42.43], [5.04, 8.29, 40.64], [1.23, 6.58, 40.64], [3.73, 6.58, 40.64], [2.48, 6.58, 38.79], [3.78, 8.29, 38.79], [1.18, 8.29, 38.79], [5.04, 8.29, 36.94], [1.23, 6.58, 36.94], [3.73, 6.58, 36.94], [2.48, 6.58, 35.09], [3.78, 8.29, 35.09], [1.18, 8.29, 35.09], [5.04, 8.29, 33.24], [1.23, 6.58, 33.24], [3.73, 6.58, 33.24], [2.51, 6.55, 31.48], [3.98, 8.28, 31.38], [1.4, 8.29, 31.4], [4.76, 8.28, 29.4], [0.8, 6.55, 29.48], [3.32, 6.51, 29.53], [2.16, 6.63, 27.82], [3.49, 8.32, 27.84], [0.94, 8.27, 27.61]], "relaxed_positions_A": [[4.95, 10.05, 7.34], [2.7, 10.06, 7.33], [1.27, 1.91, 7.82], [3.82, 0.29, 7.65], [0.16, 4.2, 8.16], [2.38, 4.18, 8.19], [3.83, 1.42, 8.32], [1.27, 8.33, 8.47], [1.28, 4.77, 8.44], [3.83, 7.77, 9.17], [1.28, 5.93, 9.04], [3.83, 8.76, 9.98], [3.83, 5.32, 9.96], [1.28, 1.89, 10.25], [4.94, 9.29, 10.36], [2.72, 9.29, 10.36], [1.28, 3.01, 10.88], [3.83, 1.37, 10.92], [0.16, 3.55, 11.22], [2.39, 3.55, 11.23], [4.94, 6.63, 12.12], [2.72, 6.63, 12.11], [1.28, 8.81, 12.44], [3.83, 7.15, 12.5], [0.16, 0.88, 12.98], [2.4, 0.88, 12.98], [3.83, 8.24, 13.19], [1.28, 4.82, 13.25], [1.28, 1.41, 13.35], [3.83, 4.31, 14.04], [1.28, 2.43, 14.15], [3.83, 5.33, 14.83], [3.83, 1.92, 14.93], [1.28, 8.77, 15.0], [4.95, 5.86, 15.2], [2.71, 5.86, 15.2], [1.28, 9.86, 15.69], [3.83, 8.21, 15.74], [0.16, 0.12, 16.06], [2.4, 0.12, 16.06], [4.95, 3.22, 16.96], [2.71, 3.22, 16.96], [1.28, 5.4, 17.28], [3.83, 3.75, 17.33], [0.16, 7.75, 17.82], [2.4, 7.75, 17.82], [3.83, 4.84, 18.02], [1.28, 1.41, 18.09], [1.28, 8.28, 18.19], [3.83, 0.91, 18.87], [1.28, 9.3, 18.98], [3.83, 1.93, 19.67], [3.83, 8.79, 19.77], [1.28, 5.37, 19.83], [4.95, 2.46, 20.04], [2.71, 2.46, 20.04], [1.27, 6.44, 20.56], [3.82, 4.79, 20.62], [0.15, 6.97, 20.93], [2.37, 6.96, 20.97], [4.99, 9.96, 21.81], [2.76, 9.98, 21.9], [1.32, 1.96, 22.04], [3.89, 0.25, 22.19], [0.22, 4.27, 22.52], [2.43, 4.33, 22.79], [3.94, 1.38, 22.78], [1.22, 8.23, 23.04], [1.27, 4.83, 23.01], [2.82, 7.16, 25.58], [1.14, 5.87, 23.76], [3.24, 8.33, 25.27], [4.02, 5.04, 24.93], [1.6, 1.37, 24.44], [4.25, 8.48, 24.49], [2.57, 9.39, 25.61], [1.51, 2.52, 25.01], [4.26, 0.98, 25.33], [0.41, 3.13, 25.09], [2.58, 3.03, 25.55], [1.86, 9.99, 46.03], [3.16, 1.43, 46.32], [0.69, 1.43, 46.42], [4.45, 1.43, 44.72], [0.52, 9.99, 44.49], [3.07, 9.99, 44.39], [2.5, 9.99, 42.34], [3.97, 1.43, 42.56], [1.39, 1.43, 42.42], [5.03, 1.43, 40.63], [1.22, 9.99, 40.63], [3.73, 9.99, 40.63], [2.47, 9.99, 38.78], [3.78, 1.43, 38.78], [1.17, 1.43, 38.78], [5.03, 1.43, 36.93], [1.22, 9.99, 36.93], [3.73, 9.99, 36.93], [2.47, 9.99, 35.08], [3.78, 1.43, 35.08], [1.17, 1.43, 35.08], [5.03, 1.43, 33.23], [1.22, 9.99, 33.23], [3.73, 9.99, 33.23], [2.5, 10.01, 31.48], [4.02, 1.46, 31.33], [1.42, 1.44, 31.41], [4.68, 1.42, 29.24], [0.76, 10.02, 29.46], [3.3, 10.04, 29.55], [2.1, 9.93, 27.85], [3.43, 1.37, 27.58], [0.91, 1.38, 27.42], [1.86, 3.14, 46.03], [3.16, 4.85, 46.32], [0.69, 4.85, 46.42], [4.45, 4.85, 44.72], [0.52, 3.14, 44.49], [3.07, 3.14, 44.39], [2.5, 3.14, 42.34], [3.97, 4.85, 42.56], [1.39, 4.85, 42.42], [5.03, 4.85, 40.63], [1.22, 3.14, 40.63], [3.73, 3.14, 40.63], [2.47, 3.14, 38.78], [3.78, 4.85, 38.78], [1.17, 4.85, 38.78], [5.03, 4.85, 36.93], [1.22, 3.14, 36.93], [3.73, 3.14, 36.93], [2.47, 3.14, 35.08], [3.78, 4.85, 35.08], [1.17, 4.85, 35.08], [5.03, 4.85, 33.23], [1.22, 3.14, 33.23], [3.73, 3.14, 33.23], [2.54, 3.15, 31.48], [4.02, 4.84, 31.33], [1.42, 4.84, 31.42], [4.7, 4.86, 29.18], [0.74, 3.13, 29.35], [3.28, 3.17, 29.44], [2.09, 3.16, 27.76], [3.47, 4.87, 27.47], [0.95, 4.91, 27.47], [1.86, 6.57, 46.03], [3.16, 8.28, 46.32], [0.69, 8.28, 46.42], [4.45, 8.28, 44.72], [0.52, 6.57, 44.49], [3.07, 6.57, 44.39], [2.5, 6.57, 42.34], [3.97, 8.28, 42.56], [1.39, 8.28, 42.42], [5.03, 8.28, 40.63], [1.22, 6.57, 40.63], [3.73, 6.57, 40.63], [2.47, 6.57, 38.78], [3.78, 8.28, 38.78], [1.17, 8.28, 38.78], [5.03, 8.28, 36.93], [1.22, 6.57, 36.93], [3.73, 6.57, 36.93], [2.47, 6.57, 35.08], [3.78, 8.28, 35.08], [1.17, 8.28, 35.08], [5.03, 8.28, 33.23], [1.22, 6.57, 33.23], [3.73, 6.57, 33.23], [2.5, 6.54, 31.47], [3.97, 8.27, 31.36], [1.39, 8.28, 31.38], [4.74, 8.27, 29.38], [0.79, 6.53, 29.46], [3.31, 6.5, 29.5], [2.14, 6.62, 27.81], [3.47, 8.3, 27.81], [0.92, 8.26, 27.59]], "largest_force_eV_per_A": 0.072}, "notes_on_the_results": {"warnings": ["The joined cell has rearranged, moving an atom of O in SrCO₃ by 2.2 Å, and another search could end elsewhere."]}, "run_times": ["structure search with the learned potential PET-MAD and D3 (179 atoms): 946 s on 16 vCPUs (AMD EPYC).", "r²SCAN+rVV10 potentials and edges of a bulk crystal in our DFT code, 2 runs (3 to 20 atoms): 3 to 7 s each on 16 vCPUs (AMD EPYC).", "HSE06 band edges of a bulk crystal in our DFT code, 2 runs (3 to 20 atoms): 7 to 9 s each on 16 vCPUs (AMD EPYC, Intel Xeon).", "r²SCAN+rVV10 relaxation of a slab in our DFT code, 3 runs (80 to 179 atoms): 63 to 725 s each on 16 vCPUs (Intel Xeon).", "r²SCAN+rVV10 single point of a slab in our DFT code, 3 runs (80 to 179 atoms): 59 to 216 s each on 16 vCPUs (Intel Xeon)."]}